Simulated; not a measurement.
{"subject": "Segregation of O to the (10-11)[1-210] symmetric tilt boundary of Ti (hcp)", "series": ["Guests at the (10-11)[1-210] symmetric tilt boundary of Ti (hcp), in which the guest changes", "O at the grain boundaries of Ti (hcp), in which the boundary changes", "O at the (10-11)[1-210] symmetric tilt boundary of hcp metals, in which the host changes"], "method": "Plane-wave PAW r²SCAN, at a cutoff of 540 eV, with no spin–orbit coupling, zero-point energy or entropy. The periodic cell has 120 sites and one guest for every 0.78 nm² of the boundary, 9.0 Å from its images. Its size is fixed, and its second boundary, whose atoms are held, is 13.5 Å away. The learned potential PET-MAD proposed forms at the boundary from 47 starts. r²SCAN relaxed 7 of those forms, mostly the likeliest to be lowest. The perfect crystal, in a cell of 96 sites, was searched likewise. The starts had the guest both on sites and in holes, and an atom that it replaces goes to the perfect crystal. A guest beside a vacancy wasn't tried, and a large one may lie lower there. Relaxations ran to 0.015 eV/Å, looser than the program's default, on 5 k-points with a Gaussian smearing of 0.25 eV. Each energy is a single point on 25 k-points, at a smearing of 0.15 eV, with a search for lower electronic states, extrapolated to no smearing. In those the program solves a few k-points and interpolates to the rest, which isn't its default, and the search's trials take a coarser mesh. The other cells' meshes are about as dense. The other methods are such single points on r²SCAN's lowest structures, scaled to their own volume of Ti: PBEsol (510 eV, lengths × 0.9884) and RPBE (510 eV, lengths × 1.0113). Neighbours are an element's atoms up to 1.25 times as far as its nearest. A Bader charge is left out where the program warned that the basins are ill-defined. A segregation energy is a form's energy less that of the guest's lowest form in the perfect crystal, so a negative one means that the boundary binds it. Whether the guest would dissolve or precipitate isn't tested.", "known_errors": "In our tests on 14 cases in metals, twice the area moved the lowest segregation energy by 0.04 eV on average (6% of the mean size, and at most 0.20 eV), and the change in the work of separation by 0.05 eV on average (5% of the mean size, and at most 0.39 eV). Harder searches on other potentials found a form over 0.05 eV lower, in the bulk or at the boundary, in none of 40 random cases, and on the faces in 1 of 40.", "lab_check": "This sort missed its lab check, of segregation energies in metals. Differences between guests' enthalpies in one metal were off by 0.43 eV, or 139% of their measured size. The median of three of our higher-energy boundaries stood for a polycrystal. Ours is the lowest site's energy at 0 K, while a measurement is made hot, and averages over many sites.", "clean_boundary": {"method": "r²SCAN", "crystal": "hcp", "disorientation_deg": 57.44, "energy_J_m2": 0.133, "excess_volume_A": 0.09, "work_of_separation_J_m2": 3.79, "roomiest_hole_radius_A": 2.05, "roomiest_hole_radius_in_the_bulk_A": 2.05, "repeat_in_coincidence_cells": 1, "found_by": "A search of 2,821 trials on interatomic potentials, ranked by the learned PET-MAD, varied the grains' slide, the boundary's number of atoms and its repeat, at the crystal's composition. r²SCAN relaxed the lowest candidates, and this is the lowest of those that ended soundly, or the simplest that ties with it."}, "in_the_perfect_crystal": [{"form": "interstitial", "r²SCAN": {"nearest_site_of_the_clean_cell_A": 2.05, "guest_to_neighbours_A": {"Ti": [2.07, 2.07, 2.07, 2.07, 2.07, 2.07]}, "guest_Voronoi_volume_A3": 8.9, "largest_move_of_the_host_A": 0.04}}], "at_the_boundary": [{"form": "interstitial, on the plane", "such_places_per_nm2": 6.44, "r²SCAN": {"nearest_site_of_the_clean_cell_A": 1.99, "guest_to_neighbours_A": {"Ti": [2.05, 2.05, 2.09, 2.09, 2.09, 2.09]}, "guest_Voronoi_volume_A3": 8.9, "largest_move_of_the_host_A": 0.06, "segregation_energy_eV": -0.05}}, {"form": "interstitial, 3.4 Å from the plane", "such_places_per_nm2": 12.88, "r²SCAN": {"nearest_site_of_the_clean_cell_A": 2.04, "guest_to_neighbours_A": {"Ti": [2.07, 2.07, 2.08, 2.08, 2.08, 2.08]}, "guest_Voronoi_volume_A3": 9.0, "largest_move_of_the_host_A": 0.05, "segregation_energy_eV": -0.04}}, {"form": "interstitial, 2.2 Å from the plane", "such_places_per_nm2": 12.88, "r²SCAN": {"nearest_site_of_the_clean_cell_A": 2.01, "guest_to_neighbours_A": {"Ti": [2.06, 2.06, 2.07, 2.07, 2.1, 2.11]}, "guest_Voronoi_volume_A3": 9.0, "largest_move_of_the_host_A": 0.11, "segregation_energy_eV": -0.01}}, {"form": "interstitial, 1.1 Å from the plane", "such_places_per_nm2": 12.88, "r²SCAN": {"nearest_site_of_the_clean_cell_A": 1.97, "guest_to_neighbours_A": {"Ti": [2.04, 2.04, 2.08, 2.08, 2.09, 2.12]}, "guest_Voronoi_volume_A3": 8.9, "largest_move_of_the_host_A": 0.11, "segregation_energy_eV": 0.03}}, {"form": "interstitial, 0.9 Å from the plane", "such_places_per_nm2": 12.88, "r²SCAN": {"nearest_site_of_the_clean_cell_A": 1.72, "guest_to_neighbours_A": {"Ti": [1.96, 1.96, 1.96, 2.11, 2.13]}, "guest_Voronoi_volume_A3": 10.4, "largest_move_of_the_host_A": 0.24, "segregation_energy_eV": 0.96}}, {"form": "interstitial, 3.2 Å from the plane", "such_places_per_nm2": 12.88, "r²SCAN": {"nearest_site_of_the_clean_cell_A": 1.69, "guest_to_neighbours_A": {"Ti": [1.94, 1.94, 1.94, 2.14, 2.16]}, "guest_Voronoi_volume_A3": 10.3, "largest_move_of_the_host_A": 0.26, "segregation_energy_eV": 1.04}}], "lowest_form": {"segregation_energy_eV": {"r²SCAN": -0.05, "PBEsol": -0.03, "RPBE": -0.04}, "agreement": "In r²SCAN, PBEsol and RPBE the value is within 0.05 eV of zero."}, "cohesion": {"method": "The cell is parted at the weakest cut that was found for the clean boundary (others may be as weak) by 13 Å of vacuum, with a dipole correction, and relaxed. The change in the work of separation is the guest's energy on the faces less that in its lowest form at the boundary (Rice and Wang's measure), so a positive one strengthens it and a negative one embrittles it. This is ideal brittle parting, with no plasticity, and it matters only as far as the guest gathers there. r²SCAN relaxed 4 of the potential's forms on the faces.", "lab_check": "This sort passed its lab check, of the sign of a guest's effect on cohesion in metals. Most of those measurements are loose, and the size of the change is unchecked.", "doubts": ["Some of these results are doubtful; see the notes after them."], "with_the_guest_in_its_lowest_form_on_or_just_under_either_face": {"form": "added, in the outermost plane of a face", "r²SCAN": {"guest_to_neighbours_A": {"Ti": [2.04, 2.05, 2.08, 2.08, 2.25]}, "largest_move_of_the_host_A": 0.06, "change_in_work_function_eV": -0.12, "segregation_energy_eV": -0.15}, "change_in_work_of_separation_eV_per_guest": {"r²SCAN": -0.11, "PBEsol": -0.25, "RPBE": -0.34}, "at_this_coverage": {"r²SCAN": {"J_m2": -0.02, "percent_of_the_clean_work": -0.6}}, "agreement": "The methods agree on the sign. In r²SCAN, PBEsol and RPBE it lowers the work of separation of the boundary. They span 0.23 eV, or 68% of the largest."}, "with_the_guest_left_where_that_cut_finds_it": {"form": "added, in the outermost plane of a face", "r²SCAN": {"guest_to_neighbours_A": {"Ti": [2.04, 2.05, 2.08, 2.08, 2.25]}, "largest_move_of_the_host_A": 0.06, "change_in_work_function_eV": -0.12, "segregation_energy_eV": -0.14}, "change_in_work_of_separation_eV_per_guest": {"r²SCAN": -0.1, "PBEsol": -0.25, "RPBE": -0.34}, "at_this_coverage": {"r²SCAN": {"J_m2": -0.02, "percent_of_the_clean_work": -0.5}}, "agreement": "The methods agree on the sign. In r²SCAN, PBEsol and RPBE it lowers the work of this parting, which isn't the easiest. They span 0.24 eV, or 71% of the largest."}, "notes_on_the_results": {"doubts": ["In r²SCAN, PBEsol and RPBE, on the faces, the cell without the guest is magnetic, which may be an artefact."]}}, "structure": {"about": "The lowest form at the boundary, relaxed in r²SCAN, in Å, from the guest outwards. The boundary is normal to z.", "cell": [[7.339, -5.289, 0.0], [7.339, 5.289, 0.0], [0.0, 0.0, 26.941]], "atoms": "O 0.00 0.00 0.00; Ti -1.48 1.41 0.00; Ti 1.48 1.41 0.00; Ti 0.00 0.07 2.09; Ti 0.00 0.07 -2.09; Ti -1.49 -1.47 0.00; Ti 1.49 -1.47 0.00; Ti 2.96 0.11 -2.14; Ti 2.96 0.11 2.14; Ti -2.96 0.11 2.14; Ti -2.96 0.11 -2.14; Ti 0.00 -2.74 -2.44; Ti 0.00 -2.74 2.44; Ti -1.47 2.57 -2.44; Ti -1.47 2.57 2.44; Ti 1.47 2.57 2.44; Ti 1.47 2.57 -2.44; Ti 0.00 3.87 0.00; Ti 0.00 -3.93 0.00; Ti 4.37 -1.44 0.00; Ti -4.37 -1.44 0.00; Ti -4.41 1.35 0.00; Ti 4.41 1.35 0.00; Ti -2.93 -2.68 2.40; Ti -2.93 -2.68 -2.40; Ti 2.93 -2.68 2.40; Ti 2.93 -2.68 -2.40; Ti -1.47 -1.12 -4.34; Ti -1.47 -1.12 4.34; Ti 1.47 -1.12 -4.34; Ti 1.47 -1.12 4.34; Ti 0.00 1.34 4.66; Ti 0.00 1.34 -4.66; Ti -2.95 1.34 4.69; Ti -2.95 1.34 -4.69; Ti 2.95 1.34 4.69; Ti 2.95 1.34 -4.69; Ti 0.00 4.17 -4.34; Ti 0.00 4.17 4.34; Ti 5.86 0.07 -2.11; Ti -5.86 0.07 2.11; Ti 5.86 0.07 2.11; Ti -5.86 0.07 -2.11; Ti -1.48 -3.95 4.66; Ti -1.48 -3.95 -4.66; Ti 1.48 -3.95 -4.66; Ti 1.48 -3.95 4.66; Ti -4.40 -1.14 4.34; Ti -4.40 -1.14 -4.34; Ti 4.40 -1.14 -4.35; Ti 4.40 -1.14 4.35; Ti 0.00 -2.36 -6.57; Ti 0.00 -2.36 6.57; Ti -1.46 0.10 6.91; Ti -1.46 0.10 -6.91; Ti 1.46 0.10 6.91; Ti 1.46 0.10 -6.91; Ti -1.47 2.93 -6.57; Ti -1.47 2.93 6.57; Ti 1.47 2.93 -6.57; Ti 1.47 2.93 6.57; Ti -2.93 -2.35 -6.58; Ti -2.93 -2.35 6.58; Ti 2.93 -2.35 -6.58; Ti 2.93 -2.35 6.58; Ti -4.41 0.11 6.91; Ti -4.41 0.11 -6.91; Ti 4.41 0.11 6.91; Ti 4.41 0.11 -6.91; Ti 0.00 -5.19 6.91; Ti 0.00 -5.19 -6.91; Ti 0.00 1.70 8.82; Ti 0.00 1.70 -8.82; Ti 0.00 -1.12 -9.14; Ti 0.00 -1.12 9.14; Ti -2.93 1.69 -8.81; Ti -2.94 1.69 8.81; Ti 2.94 1.69 -8.81; Ti 2.94 1.69 8.81; Ti -1.47 -3.59 -8.81; Ti -1.47 -3.59 8.81; Ti 1.47 -3.59 -8.81; Ti 1.47 -3.59 8.81; Ti -2.94 -1.12 -9.15; Ti -2.94 -1.12 9.15; Ti 2.94 -1.12 9.15; Ti 2.94 -1.12 -9.15; Ti -1.47 4.17 -9.14; Ti -1.47 4.17 9.14; Ti 1.47 4.17 9.14; Ti 1.47 4.17 -9.14; Ti -1.47 0.45 11.05; Ti -1.47 0.45 -11.05; Ti 1.47 0.45 -11.05; Ti 1.47 0.45 11.05; Ti -1.46 -2.33 -11.37; Ti -1.46 -2.33 11.37; Ti 1.47 -2.33 11.37; Ti 1.47 -2.33 -11.37; Ti 0.00 2.96 11.37; Ti 0.00 2.96 -11.37; Ti -4.40 0.45 -11.05; Ti -4.40 0.45 11.05; Ti 4.41 0.45 -11.05; Ti 4.41 0.45 11.05; Ti 0.00 -4.84 11.05; Ti 0.00 -4.84 -11.05; Ti -2.93 2.96 11.37; Ti -2.93 2.96 -11.37; Ti 2.94 2.96 -11.37; Ti 2.94 2.96 11.37; Ti 0.00 -0.81 -13.47; Ti -1.47 1.67 -13.47; Ti 1.47 1.67 -13.47; Ti -2.93 -0.81 -13.47; Ti 2.94 -0.81 -13.47; Ti 0.00 -3.62 -13.47; Ti -4.40 1.67 -13.47; Ti 4.41 1.67 -13.47; Ti -5.87 -0.81 -13.47; Ti 5.87 -0.81 -13.47"}, "run_times": ["relaxations with the learned potential PET-MAD, which propose the guest's sites, 3 runs (96 to 120 atoms): 45 to 179 s each on 16 vCPUs (AMD EPYC, Intel Xeon).", "r²SCAN relaxation, 12 runs (96 to 121 atoms): 126 to 402 s each on 8 vCPUs (AMD EPYC).", "r²SCAN single point, with a search for lower electronic states, in the DFT code (96 atoms): 462 s on 16 vCPUs (AMD EPYC).", "r²SCAN single point, with a search for lower electronic states, in the DFT code, 4 runs (97 to 121 atoms): 36 to 96 s each on one H100.", "PBEsol stresses of the perfect crystal, for its lattice, in the DFT code (2 atoms): 13 s on 16 vCPUs (AMD EPYC).", "PBEsol single point, with a search for lower electronic states, in the DFT code, 2 runs (96 to 97 atoms): 421 to 574 s each on 8 vCPUs (AMD EPYC).", "RPBE stresses of the perfect crystal, for its lattice, in the DFT code (2 atoms): 15 s on 16 vCPUs (AMD EPYC).", "RPBE single point, with a search for lower electronic states, in the DFT code, 2 runs (96 to 97 atoms): 483 to 550 s each on 8 vCPUs (AMD EPYC).", "r²SCAN single point, with a search for lower electronic states, in the DFT code, 8 runs (120 to 121 atoms): 57 to 282 s each on one H200.", "PBEsol single point, with a search for lower electronic states, in the DFT code, 5 runs (120 to 121 atoms): 24 to 42 s each on one H200.", "RPBE single point, with a search for lower electronic states, in the DFT code, 4 runs (120 to 121 atoms): 26 to 39 s each on one H200.", "r²SCAN relaxation, 6 runs (120 to 121 atoms): 32 to 63 s each on one H200.", "RPBE single point, with a search for lower electronic states, in the DFT code (121 atoms): 46 s on one H100."]}